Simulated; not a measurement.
{"property": "segregation of a dopant, solute or vacancy to a planar fault", "host": "ZnO", "host_structure": "wurtzite", "fault": "prismatic stacking fault on (1 1 -2 0), with a shift of 1/2[1 -1 0 1]", "guest": "P on a site of O, at a charge of −1", "series": ["Guests on sites of O at the prismatic stacking fault on (1 1 -2 0), with a shift of 1/2[1 -1 0 1] in wurtzite ZnO"], "definition": "A segregation energy is that of the cell with the guest at a site, less that with it at the reference, 12.2 Å from the fault's middle. A negative one means that the fault binds the guest. The cell has a uniform background of opposite charge, and no free carriers. The record is for this charge alone, which needn't be the stable one.", "method": "r²SCAN, with plane waves and PAW, in a fixed periodic cell of 240 sites, in which the faults lie 24 Å apart and the guest 10.4 Å from its images. The learned potential PET-MAD, which knows no charge, relaxed 24 starts, with the guest or its neighbours pushed off each site. r²SCAN relaxed every atom, from each ideal site and from a form off it, shaken and without symmetry. The plane waves faded out smoothly about a cutoff of 540 eV, with Gaussian smearing of 0.01 eV, and energies are taken to zero width. The k-mesh was 2×2×1, shifted off Γ. The DFT code's search for lower electronic states ran on each final structure, and included magnetic ones. HSE06 and PBEsol repeated the main sites as single points on r²SCAN's structures, at 510 and 510 eV. The structures were scaled by 0.999 for PBEsol, which brings the pure host to that functional's own volume. There is no spin–orbit coupling, and no vibration or temperature. Neighbours are listed out to 2.40 Å, or to 1.22 times the nearest one's distance if that is more.", "known_errors": "No segregation energy has been checked against a measurement. Wider or longer cells moved ten guests' energies by 0.003 eV (3%) on average, and at most by 0.019. A search with about three times the starts, and harder shakes, changed one of 32 cases drawn at random by over 0.01 eV: an interstitial H, by 0.08. None of those guests had a lone pair.", "segregation_energy_on_the_site_nearest_the_fault's_middle_eV": {"r2SCAN": -0.255, "HSE06": -0.284, "PBEsol": -0.234}, "agreement": "The methods agree on the sign. They span 0.05, or 19% of their mean size.", "sites": [{"height_ang": -0.93, "segregation_energy_eV": {"r2SCAN": -0.255, "HSE06": -0.284, "PBEsol": -0.234}, "r2SCAN": {"without_the_guest": {"neighbours_ang": "1 Zn at 1.936, 1 Zn at 1.970, 1 Zn at 1.975, 1 Zn at 2.062", "bader_charge_e": -1.29}, "neighbours_ang": "1 Zn at 2.229, 1 Zn at 2.235, 1 Zn at 2.260, 1 Zn at 2.439", "move_off_the_site_ang": 0.71, "bader_charge_e": -1.04, "gap_on_a_mesh_that_misses_the_band_edges_eV": 1.11}}, {"height_ang": -2.54, "segregation_energy_eV": {"r2SCAN": -0.007, "HSE06": 0.016, "PBEsol": 0.018}, "r2SCAN": {"without_the_guest": {"neighbours_ang": "1 Zn at 1.932, 2 Zn at 1.973, 1 Zn at 1.976", "bader_charge_e": -1.29}, "neighbours_ang": "1 Zn at 2.178, 2 Zn at 2.212, 1 Zn at 2.218", "move_off_the_site_ang": 0.07, "bader_charge_e": -0.97, "gap_on_a_mesh_that_misses_the_band_edges_eV": 1.05}}, {"height_ang": 4.15, "segregation_energy_eV": {"r2SCAN": 0.025}, "r2SCAN": {"without_the_guest": {"neighbours_ang": "2 Zn at 1.969, 2 Zn at 1.976", "bader_charge_e": -1.29}, "neighbours_ang": "2 Zn at 2.210, 1 Zn at 2.214, 1 Zn at 2.224", "move_off_the_site_ang": 0.05, "bader_charge_e": -1.0, "gap_on_a_mesh_that_misses_the_band_edges_eV": 1.1}}, {"height_ang": -5.77, "segregation_energy_eV": {"r2SCAN": 0.002}, "r2SCAN": {"without_the_guest": {"neighbours_ang": "3 Zn at 1.970, 1 Zn at 1.979", "bader_charge_e": -1.29}, "neighbours_ang": "3 Zn at 2.212, 1 Zn at 2.225", "move_off_the_site_ang": 0.06, "bader_charge_e": -1.0, "gap_on_a_mesh_that_misses_the_band_edges_eV": 1.11}}, {"height_ang": 10.62, "segregation_energy_eV": {"r2SCAN": 0.0}, "r2SCAN": {"without_the_guest": {"neighbours_ang": "3 Zn at 1.971, 1 Zn at 1.979", "bader_charge_e": -1.29}, "neighbours_ang": "3 Zn at 2.211, 1 Zn at 2.225", "move_off_the_site_ang": 0.06, "bader_charge_e": -1.0, "gap_on_a_mesh_that_misses_the_band_edges_eV": 1.14}}, {"height_ang": 12.24, "role": "the reference", "stands_at_eV": 0.0, "r2SCAN": {"without_the_guest": {"neighbours_ang": "3 Zn at 1.971, 1 Zn at 1.979", "bader_charge_e": -1.29}, "neighbours_ang": "3 Zn at 2.212, 1 Zn at 2.225", "move_off_the_site_ang": 0.06, "bader_charge_e": -1.0, "gap_on_a_mesh_that_misses_the_band_edges_eV": 1.15}}], "clean_fault_r2SCAN": {"energy_mJ_per_m2": 522, "expansion_along_the_normal_ang": 0.215, "volume_for_each_site_ang3": 11.92}, "perfect_crystal_r2SCAN": {"space_group": "P6_3mc (186)", "unstrained_cell_to_which_the_indices_refer": {"a_ang": 3.236, "b_ang": 3.236, "c_ang": 5.212, "alpha": 90.0, "beta": 90.0, "gamma": 120.0}, "bulk_modulus_at_fixed_shape_and_sites_GPa": 150, "unstrained_gap_eV": 1.26}, "structures_r2SCAN": {"about": "The atoms are those nearest the guest, in Å from it, with z along the fault's normal.", "cell_ang": [[10.423, 0.0, 0.0], [0.0, 11.208, 0.0], [-2.606, 0.0, 24.482]], "at_a_height_of_-0.93_ang": ["P 0.000 0.000 0.000", "Zn -0.755 0.333 -2.071", "Zn -0.792 -0.803 1.930", "Zn 2.162 -0.623 -0.209", "Zn -0.605 -2.348 -0.264", "Zn -0.590 2.725 -0.218", "O -0.026 2.220 -2.044", "O -0.016 -2.699 1.670", "Zn -3.142 -0.654 -0.222", "O 2.719 0.224 -1.911", "O 2.764 -0.743 1.723", "O -2.759 -0.767 1.751", "Zn 1.921 2.030 -1.860", "O -2.740 0.229 -1.934", "O -0.007 2.971 1.677", "O -0.028 0.165 3.437", "Zn 1.947 -2.599 1.626", "O -0.040 -0.690 -3.577"], "at_the_reference": ["P 0.000 0.000 0.000", "Zn -0.726 1.038 1.812", "Zn -0.726 1.038 -1.812", "Zn -0.722 -2.092 0.000", "Zn 2.225 0.006 0.000", "Zn -3.077 0.004 -0.001", "O -2.720 -1.959 -0.001", "O 2.750 -1.925 0.000", "O -2.724 0.983 1.704", "O -2.724 0.983 -1.706", "O 2.748 0.970 1.676", "O 2.748 0.970 -1.675", "O -0.022 -2.923 1.672", "O -0.022 -2.923 -1.672", "O -0.022 2.899 1.715", "O -0.022 2.899 -1.715", "O -0.026 0.025 3.382", "O -0.026 0.025 -3.381"]}, "run_times": ["r²SCAN relaxation of the perfect crystal, in the DFT code (4 atoms): 13 s on 8 vCPUs (AMD EPYC).", "a search of a boundary's structures on the learned potential PET-MAD (60 atoms): 88 s on 16 vCPUs (AMD EPYC).", "r²SCAN relaxation of a fault, with single points of it and of the perfect crystal, in the DFT code (60 atoms): 965 s on 16 vCPUs (Intel Xeon).", "a search of a guest's sites and forms on the learned potential PET-MAD (240 atoms): 222 s on 16 vCPUs (AMD EPYC).", "r²SCAN runs of the wide cell without a guest, in the DFT code, 2 runs (240 atoms): 55 to 194 s each on 16 vCPUs (AMD EPYC, Intel Xeon).", "r²SCAN relaxation and single point of a guest at one site, in the DFT code, 12 runs (240 atoms): 472 to 1,779 s each on 16 vCPUs (AMD EPYC, Intel Xeon).", "HSE06 single points on r²SCAN's structures, in the DFT code (240 atoms): 86 s on one H100.", "PBEsol search for the perfect crystal's volume, in the DFT code (4 atoms): 4 s on 8 vCPUs (AMD EPYC).", "PBEsol single points on r²SCAN's structures, in the DFT code, 3 runs (240 atoms): 345 to 818 s each on 16 vCPUs (AMD EPYC, Intel Xeon)."]}